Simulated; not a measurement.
{"property": "segregation of a dopant, solute or vacancy to a planar fault", "host": "CdSe", "host_structure": "wurtzite", "fault": "I2 stacking fault on (0 0 0 1)", "guest": "Mg on a site of Cd, neutral", "series": ["Guests on sites of Cd at the I2 stacking fault on (0 0 0 1) in wurtzite CdSe"], "definition": "A segregation energy is that of the cell with the guest at a site, less that with it at the reference, 13.7 Å from the fault's middle. A negative one means that the fault binds the guest. The record is for this charge alone, which needn't be the stable one.", "method": "r²SCAN in VASP 6.6.1, with plane waves and PAW, in a fixed periodic cell of 192 sites, in which the faults lie 28 Å apart and the guest 15.1 Å from its images. The learned potential PET-MAD, which knows no charge, relaxed 20 starts, with the guest or its neighbours pushed off each site. r²SCAN relaxed every atom, from each ideal site, shaken and without symmetry. It took the PAW files Se, Cd and Mg, and our own optimiser moved the atoms. Any Bader charges are critic2's, on VASP's grid, and any moments are within the PAW spheres. The plane waves had a cutoff of 350 eV, with Gaussian smearing of 0.01 eV, and energies are taken to zero width. The k-mesh was 2×2×1, shifted off Γ. Each final structure was run with and without spin, unless it had closed shells and a gap of over 0.4 eV, and the lower state kept. HSE06 and PBEsol repeated the main sites as single points on r²SCAN's structures, at 350 and 350 eV. The structures were scaled by 0.992 for PBEsol, which brings the pure host to that functional's own volume. HSE06 began from r²SCAN's spin, at the one k-point (¼, ¼, ¼) and with a coarser grid for the orbitals, and its energies add r²SCAN's change from those to its own mesh and grid. There is no spin–orbit coupling, and no vibration or temperature. Neighbours are listed out to 3.24 Å, or to 1.22 times the nearest one's distance if that is more. The clean fault's and the perfect crystal's values are from smaller cells, with their own meshes and cutoffs.", "known_errors": "No segregation energy has been checked against a measurement. Wider or longer cells moved ten guests' energies by 0.003 eV (3%) on average, and at most by 0.019. A search with about three times the starts, and harder shakes, changed one of 32 cases drawn at random by over 0.01 eV: an interstitial H, by 0.08. None of those guests had a lone pair. Any checks and tests that are quoted were made in another program, our DFT code, on like cells. On 33 cases in semiconductors, the two programs' segregation energies differed on average by 0.005 eV (2%) in r²SCAN and 0.004 (2%) in HSE06, and at most by 0.04 of 1.5 eV.", "segregation_energy_on_the_site_nearest_the_fault's_middle_eV": {"r2SCAN": 0.006, "HSE06": 0.007, "PBEsol": 0.009}, "agreement": "Every method is within 0.01 of zero.", "lowest_site_near_the_fault": {"height_ang": -3.11, "segregation_energy_eV": {"r2SCAN": 0.002, "HSE06": 0.002, "PBEsol": 0.003}}, "sites": [{"height_ang": 0.44, "segregation_energy_eV": {"r2SCAN": 0.006, "HSE06": 0.007, "PBEsol": 0.009}, "r2SCAN": {"without_the_guest": {"stacking": "cubic", "neighbours_ang": "4 Se at 2.660"}, "neighbours_ang": "4 Se at 2.581", "move_off_the_site_ang": 0.0, "bader_charge_e": 1.6, "gap_on_a_mesh_that_misses_the_band_edges_eV": 1.78}}, {"height_ang": -3.11, "segregation_energy_eV": {"r2SCAN": 0.002, "HSE06": 0.002, "PBEsol": 0.003}, "r2SCAN": {"without_the_guest": {"stacking": "cubic", "neighbours_ang": "3 Se at 2.658, 1 Se at 2.663"}, "neighbours_ang": "3 Se at 2.580, 1 Se at 2.585", "move_off_the_site_ang": 0.01, "bader_charge_e": 1.6, "gap_on_a_mesh_that_misses_the_band_edges_eV": 1.78}}, {"height_ang": 3.98, "segregation_energy_eV": {"r2SCAN": 0.005}, "r2SCAN": {"without_the_guest": {"stacking": "hexagonal", "neighbours_ang": "4 Se at 2.662"}, "neighbours_ang": "4 Se at 2.583", "move_off_the_site_ang": 0.01, "bader_charge_e": 1.6, "gap_on_a_mesh_that_misses_the_band_edges_eV": 1.78}}, {"height_ang": 11.07, "segregation_energy_eV": {"r2SCAN": 0.0}, "r2SCAN": {"without_the_guest": {"stacking": "hexagonal", "neighbours_ang": "4 Se at 2.661"}, "neighbours_ang": "4 Se at 2.583", "move_off_the_site_ang": 0.0, "bader_charge_e": 1.6, "gap_on_a_mesh_that_misses_the_band_edges_eV": 1.77}}, {"height_ang": -13.74, "role": "the reference", "stands_at_eV": 0.0, "r2SCAN": {"without_the_guest": {"stacking": "hexagonal", "neighbours_ang": "4 Se at 2.661"}, "neighbours_ang": "3 Se at 2.582, 1 Se at 2.587", "move_off_the_site_ang": 0.0, "bader_charge_e": 1.6, "gap_on_a_mesh_that_misses_the_band_edges_eV": 1.77}}], "change_in_the_fault's_energy_for_each_percent_of_those_sites_mJ_per_m2": {"about": "It's an estimate for dilute guests spread at random, with no segregation. One part sums the energies on the 3 atomic planes of Cd nearest the fault, and is uncertain by about 0.1, from the reference alone. The other is from the fault's own stress, as each per cent changes the lattice by −0.032%, taken as alike along all axes.", "r2SCAN": 0.1, "its_parts": {"from_the_sites": 0.1, "from_the_lattice": 0.0}}, "relaxation_volume_at_the_reference_from_the_cell's_pressure_r2SCAN_ang3": -5.6, "clean_fault_r2SCAN": {"energy_mJ_per_m2": 1.7, "expansion_along_the_normal_ang": 0.0, "volume_for_each_site_ang3": 29.0}, "perfect_crystal_r2SCAN": {"space_group": "P6_3mc (186)", "unstrained_cell_to_which_the_indices_refer": {"a_ang": 4.347, "b_ang": 4.347, "c_ang": 7.089, "alpha": 90.0, "beta": 90.0, "gamma": 120.0}, "bulk_modulus_at_fixed_shape_and_sites_GPa": 52, "unstrained_gap_on_its_own_denser_mesh_eV": 1.08}, "structures_r2SCAN": {"about": "The atoms are those nearest the guest, in Å from it, with z along the fault's normal.", "cell_ang": [[13.04, -7.529, 0.0], [0.0, 15.057, 0.0], [-2.173, -1.255, 28.355]], "at_a_height_of_0.44_ang": ["Mg 0.000 0.000 0.000", "Se 2.108 -1.218 -0.853", "Se -2.109 -1.219 -0.854", "Se -0.002 2.436 -0.853", "Se 0.000 0.001 2.583", "Cd -0.003 2.500 -3.519", "Cd 2.163 -1.250 -3.520", "Cd -0.002 -2.489 3.527", "Cd -2.168 -1.250 -3.521", "Cd -2.160 1.245 3.527", "Cd 2.158 1.247 3.529", "Cd -4.324 -0.004 -0.006", "Cd 2.159 3.747 -0.007", "Cd 4.325 -0.003 -0.005", "Cd 2.163 -3.745 -0.005", "Cd -2.162 3.747 -0.006", "Cd -2.166 -3.745 -0.006"], "at_the_reference": ["Mg 0.000 0.000 0.000", "Se 2.111 1.218 -0.850", "Se 0.000 -2.438 -0.850", "Se -2.112 1.219 -0.848", "Se -0.001 0.000 2.587", "Cd -2.166 1.250 -3.516", "Cd 0.001 -2.501 -3.517", "Cd 2.167 1.250 -3.517", "Cd 2.156 1.244 3.532", "Cd -0.001 -2.490 3.532", "Cd -2.158 1.245 3.533", "Cd 2.164 3.744 0.000", "Cd 4.325 0.002 0.000", "Cd -2.165 3.744 0.001", "Cd -2.160 -3.748 0.001", "Cd 2.160 -3.748 0.001", "Cd -4.326 0.002 0.001", "Se 0.001 0.000 -4.426"]}, "run_times": ["r²SCAN relaxation of the perfect crystal, in VASP (4 atoms): 225 s on 16 vCPUs (AMD EPYC).", "r²SCAN relaxation of a fault, with single points of it and of the perfect crystal, in VASP (16 atoms): 248 s on 32 vCPUs (AMD EPYC).", "a search of a guest's sites and forms on the learned potential PET-MAD (192 atoms): 65 s on 16 vCPUs (Intel Xeon).", "r²SCAN runs of the wide cell without a guest, in VASP, 2 runs (192 atoms): 4,569 to 6,526 s each on 32 vCPUs (AMD EPYC).", "r²SCAN relaxation and single point of a guest at one site, in VASP, 5 runs (192 atoms): 2,652 to 3,288 s each on 32 vCPUs (AMD EPYC, Intel Xeon).", "HSE06 single points on r²SCAN's structures, in VASP, 3 runs (192 atoms): 8,167 to 10,410 s each on 32 vCPUs (AMD EPYC, Intel Xeon).", "PBEsol search for the perfect crystal's volume, in VASP (4 atoms): 29 s on 16 vCPUs (Intel Xeon).", "PBEsol single points on r²SCAN's structures, in VASP, 3 runs (192 atoms): 727 to 1,193 s each on 32 vCPUs (AMD EPYC, Intel Xeon)."]}